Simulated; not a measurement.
{"formula": "CaPTe3", "space_group": "P2_1/c", "property": "effective masses", "method": {"name": "r²SCAN+rVV10 without spin–orbit coupling or phonons, as the bare bands' conductivity masses, averaged over each edge's carriers at 300 K", "program": "The DFT code and BoltzTraP2 26.3.1", "known_error": "In our tests against HSE06 with spin–orbit coupling, r²SCAN's mean masses were 8% off for the electrons of 12 semiconductors and 13% off for the holes of nine, which were mostly too light."}, "notes": ["A carrier's mass is the harmonic mean over directions.", "The distance to the next band is the least at one k-point, among the states within 0.1 eV of the edge.", "Spin–orbit coupling on its heavy atoms can change the masses markedly.", "Coordinates of k are in the reciprocal axes of the conventional cell.", "The remaining notes are on the crystal's structure and ground state.", "The gap in r²SCAN+rVV10 is typically 20 to 30% too narrow, by our tests."], "structure": {"cell": {"a": 7.448, "b": 7.939, "c": 12.485, "beta": 123.72}, "sites": [["Ca", "4e", 0.2136, 0.1081, 0.2524], ["P", "4e", 0.1188, 0.6019, 0.0589], ["Te", "4e", 0.1133, 0.1837, 0.9405], ["Te", "4e", 0.2702, 0.7148, 0.9415], ["Te", "4e", 0.3942, 0.0213, 0.7688]], "relaxed_in": "r²SCAN+rVV10", "starting_structure": "a guess, made by putting other elements into another crystal's structure, and relaxing or resizing it with learned potentials"}, "values": {"electron_mass_mₑ": 0.86, "electron_masses_by_direction_mₑ": {"along b": 0.67, "at 25° from [101]": 0.69, "at 8° from [10−1]": 1.8}, "electron_density_of_states_mass_mₑ": 2.7, "effective_density_of_conduction_states_at_300_K_per_cm3": 1.1e+20, "conduction_bottom_at": "near k = (0.39, 0.33, −0.79)", "distance_to_the_next_conduction_band_eV": 0.0, "hole_mass_mₑ": 1.1, "hole_masses_by_direction_mₑ": {"at 15° from the normal to the ab plane": 0.53, "along b": 2.1, "at 15° from a": 2.7}, "hole_density_of_states_mass_mₑ": 2.9, "effective_density_of_valence_states_at_300_K_per_cm3": 1.3e+20, "valence_top_at": "near k = (0.17, 0, 0.17)", "distance_to_the_next_valence_band_eV": 0.0}, "ground_state": {"method": "r²SCAN+rVV10", "program": "dft", "energy_above_hull_meV_per_atom": 67, "magnetic_order": "none"}, "run_times": {"this_property": ["r²SCAN+rVV10 single point with band energies, 6 runs (20 atoms, 18 k-points): from 9 s (bands at 33 k-points) to 54 s (bands at 262 k-points) on 16 vCPUs, summing to 3.5 min.", "r²SCAN+rVV10 single point with band energies (20 atoms, 18 k-points, bands at 2 k-points): 23 s on 4 vCPUs (Intel Xeon).", "BoltzTraP2, band interpolation and Boltzmann transport (20 atoms, 9 bands, 753 irreducible k-points): 15 s on 4 vCPUs (Intel Xeon).", "Together these used 58 vCPU-minutes."]}}